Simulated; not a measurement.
{"formula": "Ag4ZnPd3O8", "space_group": "C2/m", "property": "band gap", "method": {"name": "HSE06, without phonons or spin–orbit coupling", "program": "dft", "known_error": "In our tests HSE06 and r²SCAN disagreed on which magnets are half-metals, as on Co₂MnSi and Co₂FeSi, and we have no test of one spin's gap against measurement."}, "notes": ["HSE06 exaggerates a metal's splitting of the spins, and can make a half-metal of one that really has no such gap, or no moments.", "The calculation keeps the crystal's symmetry, so it could miss a gap that needs orbitals or charges to order, or atoms to pair.", "Spin–orbit coupling, which is left out, can open a gap in a partly filled 4d or 5d shell.", "The remaining notes are on the crystal's structure and ground state.", "Without a U, r²SCAN can turn an insulating oxide or halide with moments into a metal.", "r²SCAN can give a metal moments that are too large, or that the real one lacks, and can choose the wrong order."], "caution": "Some of these results are doubtful; see the notes after them.", "values": {"band_gap_eV": 0.0, "gap_of_one_spin_eV": 1.08, "sizes_of_the_largest_moments_within_atomic_spheres_μB": {"Pd": 0.56}}, "structure": {"cell": {"a": 10.869, "b": 6.168, "c": 7.176, "beta": 119.62}, "sites": [["Ag", "2a", 0, 0, 0], ["Ag", "2b", 0, 0.5, 0], ["Ag", "4e", 0.25, 0.25, 0], ["Zn", "2c", 0, 0, 0.5], ["Pd", "2d", 0, 0.5, 0.5], ["Pd", "4f", 0.25, 0.25, 0.5], ["O", "4i", 0.1158, 0, 0.334], ["O", "4i", 0.375, 0, 0.6736], ["O", "8j", 0.14, 0.2572, 0.6613]], "relaxed_in": "r²SCAN", "starting_structure": "a guess, made by putting other elements into another crystal's structure, and relaxing or resizing it with learned potentials"}, "ground_state": {"method": "r²SCAN", "program": "dft", "energy_above_hull_meV_per_atom": 11, "band_gap_eV": 0.0, "magnetic_order": "ferromagnetic", "kind_of_order_is_decided_in_this_method": false}, "notes_on_the_results": {"notes": ["It is a half-metal in HSE06: the majority spin has a gap of 1.08 eV, with the Fermi level about 1.0 eV above the gap's lower edge.", "In r²SCAN it isn't a half-metal.", "HSE06's run for the gap ends with other moments than the ground state's: the net moment per formula unit goes from 0.78 to 0.00 μB and some moments are opposed to the others.", "The remaining notes are on the crystal's structure and ground state.", "The crystal's relaxation began in space group R-3m with 16 atoms in the primitive cell, and didn't keep that symmetry.", "The magnetic order is undecided, since the orders that were compared may have ended in different structures or states."]}, "run_times": {"this_property": ["HSE06 single point with band energies, 2 runs (16 atoms, 72 k-points, bands at 9 k-points, spin-polarised): 1.9 to 2.0 min each on 16 vCPUs (AMD EPYC).", "PBEsol+U single point, 6 runs (16 atoms, 16 k-points, spin-polarised): 11 to 43 s each on 4 vCPUs (AMD EPYC), summing to 1.9 min.", "PBEsol+U search for the lowest filling of the orbitals (16 atoms, 16 k-points, spin-polarised, light settings): 56 s on 4 vCPUs (AMD EPYC).", "Together these used 74 vCPU-minutes."]}}